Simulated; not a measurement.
{"reaction": "RhCp + SiH2Cl2 → RhH(SiHCl2)Cp", "what": "Oxidative addition in the gas: the metal inserts into the Si–H bond of SiH2Cl2.", "abbreviations": {"Cp": "cyclopentadienyl, C5H5"}, "about": "One reaction of two uncharged molecules in the gas. The first is a precursor for atomic layer or chemical vapour deposition, a fragment of one or the product of its earlier exchanges, and the other a co-reactant, etchant, by-product or radical that it may meet. Such reactions run where doses overlap, and are only analogues of those on a surface. The reaction was listed by rule, so the same pair may react faster in another way, and its molecules may never have been made. Each is taken as a monomer, though some, such as BH3 and many of Al's, dimerise. Formulas show which atoms are joined, and no multiple bonds.", "method": {"program": "PySCF 2.15.1, in Gaussian basis sets with density fitting. Elements beyond Kr have scalar-relativistic core potentials, and lighter ones no relativity.", "search": "The learned potential OrbMol-v2 searched each molecule's shapes, conformers and spins. It sought the path from random guesses with the bonds half made, and by drawing the free molecules together, and followed each saddle down on both sides. Isomers of one complex are taken to interconvert freely.", "structures": "The lowest few forms of each molecule and the lowest path's saddles were relaxed in ωB97X-D3(BJ), in def2-TZVP with def2-SVP on C and H. So were that path's intermediates, and the reactants' complex and the deepest one where the potential binds them by over 34 kJ/mol, in one whole spin. That functional also gave the harmonic vibrations (by finite differences), the dipoles, the Mayer bond orders and the Hirshfeld charges, whose free atoms are spherical, spin-restricted Hartree–Fock ones.", "energies": "Single points on those structures in def2-TZVPD, with no counterpoise correction. ωB97M-V is the main method, and each molecule has the spin that is lowest in it. Open shells are unrestricted, and so is a singlet saddle, pair's complex or molecule with a partly filled d shell, where ωB97X-D3(BJ) finds that lower. Those states were tested for stability only in that functional, from which the others start. The d⁰ molecules of Cr, Ru and Os were tested too, unless a doubt says otherwise, but are taken as open shells only where all four functionals prefer that by 8 kJ/mol or more, since exact exchange favours it. Other singlet molecules are restricted and untested. r²SCAN has no exact exchange, and usually puts barriers too low. Spin–orbit coupling is left out, but for the levels of free O, OH and halogen atoms, which are from separate first-order PBE0 runs in our DFT code.", "CCSD(T)": "On restricted Hartree–Fock orbitals with a frozen core, in def2-TZVPP, plus MP2's change on going to def2-QZVPP. It isn't extrapolated to a complete basis. Transition metals' outer s and p shells, and the d shells of Ga to Br and In to I, are correlated in these valence bases with no counterpoise correction, which overbinds their saddles and complexes (by up to 26 kJ/mol, or 39%, in a few tests in MP2).", "thermal_terms": "Ideal gases at 1 bar, of rigid rotors with unscaled harmonic vibrations, each in one conformer. The entropy of modes under about 100 cm⁻¹ is damped by Grimme's formula. All the methods share these terms.", "rates": "Transition-state theory from the free reactants over each saddle, with Eckart's tunnelling. That is in series with their meeting, as hard spheres 5 Å across, and with the products' parting, by detailed balance with such a meeting (or for a single product, with its falling apart at kT/h). They're forward rates, in the limit of high pressure, with any complex in a steady state. An error of 10 kJ/mol changes one eightfold at 300 °C. The shared entropies' error can be tenfold too, and isn't in the spread."}, "known_errors": ["Against measurements on small molecules, ωB97M-V missed three of our five marks. Its reaction enthalpies are off by 7 kJ/mol on average (8%) in 27 cases with no transition metal, which passed, and by 20 (24%) in 14 with one, which missed. Its 16 rates of abstraction are off threefold on average, which passed. Its 12 other rates are off twentyfold, and their changes between like cases by 106%, which missed. The worst are its only two of transition metals: Ti(NMe2)4 with NH3 is ten million times too slow, for no known reason, and Fe(CO)4 with H2, which changes spin, 20,000 times too fast. Its 20 activation energies are off by 7 kJ/mol (42%), which missed. In that order CCSD(T), which lacks that Ti case, is off by 6%, 16%, elevenfold, eightfold and 21%. Four more cases have no calculated rate. Nearly all the rates are of silanes and germanes, and none is of Mo, W, Ru, Rh or Ir, nor of an exchange between centres, a silylation, an addition to an oxo or a transfer of O.", "In 47 random cases with a rate, most of them small, a separate search from other random starts gave one over ten times higher in 1 (2%), by 300,000 times, and over ten times lower in 2.", "DFT refines only the potential's lowest saddle for a stage, unless that fails. "], "molecules": {"RhCp": {"spin": "triplet", "other_spins_over_it_kJ_mol": {"singlet, as one determinant that mixes spins (⟨S²⟩ is 1.01 in ωB97M-V), so the pure spin's gap can be twice this": {"ωB97M-V": 27.8, "PW6B95-D3(BJ)": 25.3, "PBE0-D3(BJ)": 26.3, "r²SCAN-D4": 24.7}}, "charges_e": ["Rh +0.23"], "dipole_D": 1.63, "symmetry_number": 5}, "SiH2Cl2": {"spin": "singlet", "reacting_bonds": ["Si–H 1.47 Å, order 0.94"], "charges_e": ["Si +0.35"], "dipole_D": 1.23, "symmetry_number": 2}, "RhH(SiHCl2)Cp": {"spin": "singlet", "reacting_bonds": ["Rh–Si 2.19 Å, order 0.96", "Rh–H 1.57 Å, order 0.74"], "charges_e": ["Rh +0.18"], "dipole_D": 2.43, "symmetry_number": 1}}, "the_parted_bond_in_the_product": "Si–H 2.22 Å, order 0.18", "reaction_enthalpy_at_298_K_kJ_mol": {"ωB97M-V": -203.0, "PW6B95-D3(BJ)": -208.4, "PBE0-D3(BJ)": -218.1, "r²SCAN-D4": -252.3, "CCSD(T)": -236.2, "range": "49.3 kJ/mol, 22% of their mean size", "signs": "agree"}, "of_which_zero_point_kJ_mol": 5.7, "reaction_entropy_at_298_K_J_mol_K": -170.8, "ωB97M-V_reaction_free_energy_at_1_bar_kJ_mol": {"100 °C": -138.5, "200 °C": -120.6, "300 °C": -102.7, "400 °C": -84.9}, "paths": [{"whole_spin": "singlet", "tries": 88, "path": "The lowest found. A lower one may exist."}, {"whole_spin": "triplet", "tries": 288, "path": "None was found, which doesn't show that the reaction is slow.", "lowest_complexes_found": [{"what": "the reactants' complex", "enthalpy_over_the_free_reactants_at_298_K_kJ_mol": {"ωB97M-V": -55.8, "PW6B95-D3(BJ)": -71.0, "PBE0-D3(BJ)": -74.4, "r²SCAN-D4": -103.3, "range": "47.5 kJ/mol, 62% of their mean size", "signs": "agree"}, "entropy_at_298_K_J_mol_K": -138.5, "parting": ["Si–H 1.48 Å, order 0.95"], "forming": ["Rh–Si 2.30 Å, order 0.73", "Rh–H 3.20 Å, order 0.00"], "other_bonds_between_the_two": ["Rh–Cl 2.46 Å, order 0.47", "Rh–Cl 2.61 Å, order 0.36"], "charge_on_the_first_reactants_atoms_e": 0.15, "spin_on_them": 1.85}]}], "rates": {"whole_spin": "singlet", "no_saddle": "The methods enter only by the reaction's free energy, so their agreement says nothing of the rate's error.", "°C": [100, 200, 300, 400], "log10_rate_constant_cm3_per_molecule_and_s": {"hard spheres": [-9.6, -9.5, -9.5, -9.4]}, "ωB97M-V_log10_chance_per_collision": [0.0, 0.0, 0.0, 0.0], "ωB97M-V_limited_at_300_°C_by": "the reactants' meeting, so this is only a ceiling, and the need to line up can make the real rate far lower"}, "doubts": ["A single product has to lose its energy in collisions, so at a reactor's low pressure the rate can be far lower, or the product may fall apart in another way.", "Some of these results are doubtful; see the notes after them."], "notes_on_the_results": {"doubts": ["In ωB97X-D3(BJ) RhH(SiHCl2)Cp has a singlet form at least 18 kJ/mol lower, in which one Si–H bond has parted, so it may not last.", "The rate is the singlet path's, which the reactants in their lowest spins can reach only by a change of spin. That crossing wasn't calculated, and can make it far slower.", "In the product an atom bridges the metal and a Si (Si–Cl 2.15 Å, order 0.85), which its formula doesn't show."]}, "run_times": ["search over shapes, conformers and spins, with the learned potential OrbMol-v2, 3 runs (5 to 16 atoms): 13 to 81 s each on 4 vCPUs (AMD EPYC, Intel Xeon).", "ωB97X-D3(BJ) relaxations and vibrations, and single points in four functionals, in PySCF, 2 runs (11 to 16 atoms): 617 to 3,284 s each on 8 vCPUs (AMD EPYC).", "ωB97X-D3(BJ) relaxations and vibrations, and single points in four functionals, in PySCF (5 atoms): 66 s on 4 vCPUs (AMD EPYC).", "search for a reaction's path, with the learned potential OrbMol-v2, 3 runs (16 atoms): 200 to 741 s each on 16 vCPUs (AMD EPYC, Intel Xeon).", "ωB97X-D3(BJ) single points along a path, in PySCF (16 atoms): 1,495 s on 8 vCPUs (AMD EPYC).", "ωB97X-D3(BJ) relaxation of a complex, its vibrations, and single points in four functionals, in PySCF (16 atoms): 2,208 s on 8 vCPUs (AMD EPYC).", "CCSD(T) in a triple-zeta basis, and MP2 in that and a quadruple-zeta one, in PySCF (11 atoms): 3,381 s on 16 vCPUs (AMD EPYC).", "CCSD(T) in a triple-zeta basis, and MP2 in that and a quadruple-zeta one, in PySCF (5 atoms): 63 s on 4 vCPUs (AMD EPYC).", "ωB97X-D3(BJ) relaxations and vibrations, and single points in four functionals, in PySCF (16 atoms): 988 s on 16 vCPUs (AMD EPYC).", "CCSD(T) in a triple-zeta basis, and MP2 in that and a quadruple-zeta one, in PySCF (16 atoms): 4,462 s on 32 vCPUs (AMD EPYC)."]}